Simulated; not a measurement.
{"material": "Fm-3m Pt(111) on P4bm Ba₂TiSi₂O₈(100)", "family": "metals on semiconductors and insulators", "design": {"substrate": "Ba2TiSi2O8", "film": "Pt", "fit": 1}, "method": "One abrupt interface between two stoichiometric slabs in vacuum, at 0 K, with the film strained to the substrate. Indices are on the axes of each space group's standard setting. Each crystal was relaxed beforehand in r²SCAN+rVV10 in VASP. The learned potential PET-MAD ranked its faces and endings, and with D3 chose the arrangement, and but for magnetic metals and some other magnets set the film's thinning and inner displacements and each slab's far face, which DFT holds as they are. r²SCAN+rVV10 in our DFT code (PAW, 480 eV, dipole correction) relaxed up to 6 Å on each side of the interface, and the same atoms of each slab alone, for up to three pairs of endings. The values are those of the pair with the highest work of separation less the cost of its two cuts, which is the potential's less what the bare slabs gain in DFT. Band edges are those of the unstrained bulk crystals in HSE06, plus any spin–orbit shift from r²SCAN in VASP, lined up by the atoms' potentials in each slab's middle, and followed to the interface along any field there.", "check_against_measurements": {"summary": "The barriers were compared with published measurements on 249 pairs, whatever face was measured and with a pair's two barriers related by its measured gap, and were 0.45 eV off for electrons and 0.53 for holes (root mean square), with the largest misses on wide gaps. Their differences between two substrates under one metal beat predicting none, though for electrons only narrowly without the gaps of over 5 eV, but those between two metals on one substrate didn't: they were 0.44 eV off against 0.38, though 70% of those measured at 0.2 eV or more had the right sign. The works were compared with those of 62 pairs, mostly from liquid drops on ceramics or glass and then raised by 28% (the median by which the solid metals' calculated surface energies exceed their liquids' measured surface tensions), and were 0.76 J/m² too high on average, most of all on nitrides, SiC and diamond, and their differences were worse than predicting none (1.04 against 0.54 J/m²). The dipole is unchecked. Where two metals' barriers were calculated to differ by 0.65 eV or more, the measured difference was typically a third of that, so a ranking of metals is the calculation's, and may not hold in real contacts. The 25 electron barriers that were calculated at 0.6 eV or less, with 1.5 eV or more for holes, were 0.5 eV too low on average. About a fifth of the library was added after this comparison: most of its magnets, ordered alloys and semimetals, every crystal of over 24 atoms, and those with Pr, Nd or a noble gas. Eleven electron barriers with those metals, seven of them Cr's, were then 0.77 eV off, or 0.43 without Cr on BN, which was 2.2 eV too low. Three more were stopped unfinished.", "properties": {"electron barrier": {"bar": "missed, with an error in a change of substrate of 0.63 eV, against a bar of 0.40 and 1.31 for predicting no change", "least_change_taken_as_resolved": "0.65 eV"}, "hole barrier": {"bar": "missed, with an error in a change of substrate of 0.80 eV, against a bar of 0.40 and 1.71 for predicting no change", "least_change_taken_as_resolved": "0.8 eV"}}, "failed": {"a barrier's change between two metals on one substrate": "an error of 0.44 eV, against a bar of 0.40 and 0.38 for predicting no change", "work of separation": "an error in a change of 1.04 J/m², against a bar of 0.45 and 0.54 for predicting no change"}}, "known_limit": "Against measurements of liquid metals on crystals with a gap, this method's works of separation did worse than predicting no change. They are those of ideal, clean faces, and can be many times the measured ones, above all on diamond, SiC and nitrides.", "warnings": ["Only those faces of Ba₂TiSi₂O₈ that have small cells were tried, so it may have one of lower energy.", "Nothing tests how far the two crystals would react in time, or whether this interface could be grown. Other faces, endings or oxygen contents can give very different values."], "substrate": {"formula": "Ba2TiSi2O8", "space_group": "P4bm", "lattice_lengths_A": [8.534, 8.534, 5.156], "face": "(100)", "cells_in_the_ending": 1, "outer_planes_before_relaxing": "O, Ba at 1.0 Å, SiO at 1.4 Å, O at 1.8 Å", "on_the_relaxed_bare_face": "each element's outermost atom lies at a depth of 0.0 Å for O, 0.8 Å for Ba, 1.2 Å for Si and 2.6 Å for Ti", "hse06_gap_eV": 5.86, "r2scan_rvv10_gap_without_spin_orbit_coupling_eV": 4.41, "spin_orbit_coupling_included": true, "bare_ionisation_energy_eV": 7.6, "bare_electron_affinity_eV": 1.73}, "film": {"formula": "Pt", "space_group": "Fm-3m", "lattice_lengths_A": [3.935, 3.935, 3.935], "face": "(111)", "cells_in_the_ending": 1, "outer_planes_before_relaxing": "Pt, Pt at 2.3 Å", "note": "The lattice lengths are the unstrained crystal's, and the bare levels the strained film's.", "bare_work_function_eV": 5.83}, "fit": "13 cells of Pt(111) on 2 of Ba₂TiSi₂O₈(100), with [3-41] along [01-1], in 88.0 Å² and 208 atoms; the film is strained by +2.8% and −1.8% in the plane and −0.5% along its normal", "values": {"electron_barrier_eV": 2.16, "hole_barrier_eV": 3.7, "work_of_separation_J_per_m2": 0.87, "shortest_distance_across_A": 2.04, "interface_dipole_eV": 1.94}, "standard_errors": {}, "definitions": {"electron_barrier_eV": "The substrate's conduction edge less the Fermi level.", "hole_barrier_eV": "The Fermi level less the substrate's valence edge.", "work_of_separation_J_per_m2": "The energy to part the interface into two relaxed slabs, with the film still strained.", "shortest_distance_across_A": "The shortest distance between an atom of the substrate and one of the film.", "interface_dipole_eV": "How far joining raises the film's levels against the substrate's, from where a common vacuum level puts them."}, "search": ["the learned potential PET-MAD, with D3's dispersion, relaxed 32 placings, and has a work of separation of 0.91 J/m² for this one", "Ba₂TiSi₂O₈ ends, before relaxing and in one cell of its face, in O, Ba at 1.0 Å, SiO at 1.4 Å, O at 1.8 Å"], "other_endings": [], "bonding": "shortest distance across 2.04 Å (Pt–O, the film's atom first); contacts within 1.17 times their covalent radii and 0.7 Å of both atoms' shortest: Pt–O 2.3 per nm² at 2.04–2.06 Å, Pt–Ba 4.5 per nm² at 3.05–3.70 Å", "structure": {"cell_A": [[5.156, 8.534, 0.0], [-5.156, 8.534, 0.0], [0.0, 0.0, 48.0]], "symbols": "O Ba Si O O Ti O O O O Si Ba O O Ba Si O O Ti O O O O Si Ba O O Ba Si O O Ti O O O O Si Ba O O Ba Si O O Ti O O O O Si Ba O O Ba Si O O Ti O O O O Si Ba O O Ba Si O O Ti O O O O Si Ba O O Ba Si O O Ti O O O O Si Ba O O Ba Si O O Ti O O O O Si Ba O O Ba Si O O Ti O O O O Si Ba O O Ba Si O O Ti O O O O Si Ba O Pt Pt Pt Pt Pt Pt Pt Pt Pt Pt Pt Pt Pt Pt Pt Pt Pt Pt Pt Pt Pt Pt Pt Pt Pt Pt Pt Pt Pt Pt Pt Pt Pt Pt Pt Pt Pt Pt Pt Pt Pt Pt Pt Pt Pt Pt Pt Pt Pt Pt Pt Pt Pt Pt Pt Pt Pt Pt Pt Pt Pt Pt Pt Pt Pt Pt Pt Pt Pt Pt Pt Pt Pt Pt Pt Pt Pt Pt", "substrate_atoms": 130, "positions_from_the_learned_potential_A": [[-2.17, 13.29, 6.51], [-0.14, 12.03, 7.25], [2.45, 5.61, 7.73], [0.86, 5.6, 7.93], [3.02, 7.14, 8.01], [-2.57, 8.61, 9.09], [-4.22, 8.64, 9.37], [-2.07, 13.23, 9.08], [-2.0, 10.5, 9.09], [0.94, 3.3, 9.85], [-2.62, 11.86, 9.85], [0.02, 14.41, 10.34], [3.29, 7.96, 10.7], [-1.98, 11.98, 11.35], [0.01, 10.12, 11.65], [2.62, 7.44, 12.11], [1.04, 7.46, 12.16], [3.33, 6.03, 12.5], [-2.39, 12.8, 13.16], [1.06, 4.27, 13.16], [-1.91, 8.53, 13.16], [-1.83, 11.04, 13.82], [-4.1, 9.61, 14.23], [-2.51, 9.63, 14.25], [-0.01, 15.59, 14.63], [-1.83, 13.46, 14.92], [-1.83, 9.19, 15.66], [-0.01, 11.32, 15.94], [2.64, 5.36, 16.33], [1.05, 5.34, 16.35], [3.33, 6.77, 16.76], [-2.39, 8.53, 17.42], [-4.09, 8.53, 17.42], [-1.91, 12.8, 17.42], [-1.83, 10.3, 18.08], [1.05, 3.19, 18.5], [-2.51, 11.71, 18.52], [-0.01, 14.28, 18.9], [3.33, 7.88, 19.19], [-1.83, 12.14, 19.92], [-0.01, 10.01, 20.21], [2.64, 7.44, 20.6], [1.05, 7.46, 20.62], [3.33, 6.03, 21.03], [-2.39, 12.8, 21.69], [1.06, 4.27, 21.69], [-1.91, 8.53, 21.69], [-1.83, 11.04, 22.35], [-4.12, 9.61, 22.71], [-2.54, 9.63, 22.74], [0.02, 15.48, 23.12], [-1.92, 13.63, 23.46], [-1.91, 9.11, 24.17], [0.02, 11.14, 24.62], [2.54, 5.2, 24.93], [0.95, 5.21, 24.88], [3.11, 6.57, 25.71], [-2.56, 8.48, 25.81], [-4.23, 8.41, 25.6], [-2.05, 12.4, 25.74], [-2.08, 9.99, 26.82], [0.91, 3.05, 26.97], [-2.67, 11.51, 27.07], [-0.06, 14.11, 27.38], [-2.0, 12.45, 28.21], [-2.17, 4.75, 6.51], [-0.14, 3.49, 7.25], [-2.71, 5.61, 7.73], [0.86, 14.14, 7.93], [-2.14, 7.14, 8.01], [2.59, 8.61, 9.09], [0.94, 8.64, 9.37], [-2.07, 4.7, 9.08], [3.16, 10.5, 9.09], [0.94, 11.83, 9.85], [2.53, 11.86, 9.85], [0.02, 5.88, 10.34], [-1.87, 7.96, 10.7], [-1.98, 3.44, 11.35], [0.01, 1.59, 11.65], [-2.54, 7.44, 12.11], [-4.11, 7.46, 12.16], [-1.83, 6.03, 12.5], [-2.39, 4.27, 13.16], [1.06, 12.8, 13.16], [3.25, 8.53, 13.16], [3.33, 11.04, 13.82], [1.05, 9.61, 14.23], [2.64, 9.63, 14.25], [-0.01, 7.06, 14.63], [-1.83, 4.93, 14.92], [3.33, 9.19, 15.66], [-0.01, 2.79, 15.94], [-2.51, 5.36, 16.33], [1.05, 13.88, 16.35], [-1.83, 6.77, 16.76], [2.76, 8.53, 17.42], [1.06, 8.53, 17.42], [-1.91, 4.27, 17.42], [3.33, 10.3, 18.08], [1.05, 11.73, 18.5], [2.64, 11.71, 18.52], [-0.01, 5.75, 18.9], [-1.83, 7.88, 19.19], [-1.83, 3.61, 19.92], [-0.01, 1.48, 20.21], [-2.51, 7.44, 20.6], [-4.1, 7.46, 20.62], [-1.83, 6.03, 21.03], [-2.39, 4.27, 21.69], [1.06, 12.8, 21.69], [3.25, 8.53, 21.69], [3.33, 11.04, 22.35], [1.03, 9.63, 22.7], [2.61, 9.63, 22.73], [0.01, 6.94, 23.12], [-1.92, 5.06, 23.5], [3.24, 9.08, 24.15], [-0.01, 2.61, 24.58], [-2.59, 5.22, 24.97], [0.97, 13.77, 24.9], [-2.01, 6.59, 25.74], [2.51, 8.43, 25.75], [0.85, 8.38, 25.52], [-2.04, 3.92, 25.85], [2.95, 9.94, 26.75], [0.92, 11.7, 27.08], [2.49, 11.47, 27.11], [-0.04, 5.42, 27.39], [-1.79, 3.53, 28.33], [-0.29, 8.72, 41.49], [-1.86, 8.29, 39.22], [1.32, 9.18, 36.99], [-0.24, 8.77, 34.75], [-1.83, 8.37, 32.51], [-1.44, 9.87, 30.21], [-2.27, 6.75, 41.49], [1.31, 14.86, 39.22], [-0.66, 7.21, 36.99], [-2.22, 6.82, 34.76], [-3.79, 6.42, 32.55], [-3.42, 7.97, 30.14], [0.9, 13.31, 41.49], [-0.67, 12.89, 39.22], [-2.65, 5.24, 36.99], [0.94, 13.37, 34.78], [-0.62, 12.96, 32.54], [-0.23, 14.57, 30.36], [0.51, 6.09, 41.49], [-1.07, 5.67, 39.22], [2.11, 6.55, 36.99], [0.57, 6.15, 34.75], [-1.02, 5.76, 32.56], [-0.64, 7.32, 30.21], [-1.48, 4.12, 41.49], [2.1, 12.23, 39.22], [0.13, 4.59, 36.99], [-1.44, 4.18, 34.76], [2.13, 12.33, 32.54], [-2.64, 5.39, 30.3], [1.7, 10.69, 41.49], [0.12, 10.26, 39.22], [3.3, 11.15, 36.99], [1.73, 10.74, 34.74], [0.15, 10.32, 32.51], [0.54, 11.88, 30.29], [1.3, 3.47, 41.49], [-0.28, 3.04, 39.22], [-2.25, 12.46, 36.99], [1.34, 3.52, 34.76], [-0.24, 3.11, 32.54], [0.19, 4.7, 30.4], [-0.68, 1.5, 41.49], [2.9, 9.6, 39.22], [0.92, 1.96, 36.99], [-0.66, 1.55, 34.74], [2.93, 9.74, 32.4], [3.29, 11.22, 30.19], [2.49, 8.06, 41.49], [0.91, 7.63, 39.22], [4.1, 8.52, 36.99], [2.53, 8.14, 34.74], [0.97, 7.71, 32.5], [1.31, 9.24, 30.17], [-3.06, 9.37, 41.49], [-4.64, 8.95, 39.22], [-1.46, 9.84, 36.99], [-3.03, 9.44, 34.75], [-4.61, 9.03, 32.48], [0.93, 2.01, 30.23], [0.11, 15.94, 41.49], [3.69, 6.98, 39.22], [-3.44, 7.87, 36.99], [0.16, 16.01, 34.75], [3.71, 7.11, 32.53], [4.12, 8.6, 30.15], [-1.87, 13.97, 41.49], [1.71, 5.01, 39.22], [-0.27, 14.43, 36.99], [-1.83, 14.04, 34.75], [1.82, 5.09, 32.51], [2.15, 6.68, 30.18], [-1.08, 11.34, 41.49], [-2.66, 10.92, 39.22], [0.53, 11.81, 36.99], [-1.05, 11.39, 34.75], [-2.62, 10.99, 32.5], [-2.25, 12.52, 30.22]], "relaxed_positions_A": [[-2.17, 13.29, 6.51], [-0.14, 12.03, 7.25], [2.45, 5.61, 7.73], [0.86, 5.6, 7.93], [3.02, 7.14, 8.01], [-2.57, 8.61, 9.09], [-4.22, 8.64, 9.37], [-2.07, 13.23, 9.08], [-2.0, 10.5, 9.09], [0.94, 3.3, 9.85], [-2.62, 11.86, 9.85], [0.02, 14.41, 10.34], [3.29, 7.96, 10.7], [-1.98, 11.98, 11.35], [0.01, 10.12, 11.65], [2.62, 7.44, 12.11], [1.04, 7.46, 12.16], [3.33, 6.03, 12.5], [-2.39, 12.8, 13.16], [1.06, 4.27, 13.16], [-1.91, 8.53, 13.16], [-1.83, 11.04, 13.82], [-4.1, 9.61, 14.23], [-2.51, 9.63, 14.25], [-0.01, 15.59, 14.63], [-1.83, 13.46, 14.92], [-1.83, 9.19, 15.66], [-0.01, 11.32, 15.94], [2.64, 5.36, 16.33], [1.05, 5.34, 16.35], [3.33, 6.77, 16.76], [-2.39, 8.53, 17.42], [-4.09, 8.53, 17.42], [-1.91, 12.8, 17.42], [-1.83, 10.3, 18.08], [1.05, 3.19, 18.5], [-2.51, 11.71, 18.52], [-0.01, 14.28, 18.9], [3.33, 7.88, 19.19], [-1.83, 12.14, 19.92], [-0.01, 10.01, 20.21], [2.64, 7.44, 20.6], [1.05, 7.46, 20.62], [3.33, 6.03, 21.03], [-2.39, 12.8, 21.69], [1.06, 4.27, 21.69], [-1.91, 8.53, 21.69], [-1.83, 11.04, 22.35], [-4.12, 9.61, 22.7], [-2.54, 9.63, 22.74], [0.01, 15.49, 23.14], [-1.94, 13.62, 23.46], [-1.9, 9.11, 24.16], [0.01, 11.12, 24.64], [2.53, 5.2, 24.92], [0.94, 5.21, 24.89], [3.12, 6.56, 25.69], [-2.57, 8.47, 25.79], [-4.22, 8.43, 25.54], [-2.07, 12.4, 25.73], [-2.09, 10.0, 26.8], [0.89, 3.03, 26.96], [-2.69, 11.51, 27.06], [-0.09, 14.03, 27.39], [-2.03, 12.44, 28.21], [-2.17, 4.75, 6.51], [-0.14, 3.49, 7.25], [-2.71, 5.61, 7.73], [0.86, 14.14, 7.93], [-2.14, 7.14, 8.01], [2.59, 8.61, 9.09], [0.94, 8.64, 9.37], [-2.07, 4.7, 9.08], [3.16, 10.5, 9.09], [0.94, 11.83, 9.85], [2.53, 11.86, 9.85], [0.02, 5.88, 10.34], [-1.87, 7.96, 10.7], [-1.98, 3.44, 11.35], [0.01, 1.59, 11.65], [-2.54, 7.44, 12.11], [-4.11, 7.46, 12.16], [-1.83, 6.03, 12.5], [-2.39, 4.27, 13.16], [1.06, 12.8, 13.16], [3.25, 8.53, 13.16], [3.33, 11.04, 13.82], [1.05, 9.61, 14.23], [2.64, 9.63, 14.25], [-0.01, 7.06, 14.63], [-1.83, 4.93, 14.92], [3.33, 9.19, 15.66], [-0.01, 2.79, 15.94], [-2.51, 5.36, 16.33], [1.05, 13.88, 16.35], [-1.83, 6.77, 16.76], [2.76, 8.53, 17.42], [1.06, 8.53, 17.42], [-1.91, 4.27, 17.42], [3.33, 10.3, 18.08], [1.05, 11.73, 18.5], [2.64, 11.71, 18.52], [-0.01, 5.75, 18.9], [-1.83, 7.88, 19.19], [-1.83, 3.61, 19.92], [-0.01, 1.48, 20.21], [-2.51, 7.44, 20.6], [-4.1, 7.46, 20.62], [-1.83, 6.03, 21.03], [-2.39, 4.27, 21.69], [1.06, 12.8, 21.69], [3.25, 8.53, 21.69], [3.33, 11.04, 22.35], [1.03, 9.63, 22.69], [2.61, 9.63, 22.73], [-0.0, 6.95, 23.14], [-1.93, 5.04, 23.49], [3.24, 9.08, 24.14], [-0.03, 2.61, 24.58], [-2.61, 5.21, 24.96], [0.95, 13.75, 24.9], [-2.02, 6.59, 25.7], [2.53, 8.42, 25.74], [0.87, 8.39, 25.46], [-2.05, 3.92, 25.85], [2.96, 9.94, 26.71], [0.92, 11.67, 27.08], [2.48, 11.46, 27.11], [-0.08, 5.38, 27.44], [-1.8, 3.51, 28.33], [-0.28, 8.78, 41.53], [-1.86, 8.36, 39.25], [1.32, 9.25, 37.02], [-0.24, 8.81, 34.81], [-1.83, 8.38, 32.59], [-1.4, 9.89, 30.32], [-2.27, 6.81, 41.53], [1.31, 14.92, 39.25], [-0.66, 7.28, 37.02], [-2.22, 6.85, 34.81], [-3.8, 6.43, 32.62], [-3.38, 7.98, 30.24], [0.91, 13.38, 41.53], [-0.67, 12.95, 39.25], [-2.64, 5.31, 37.02], [0.93, 13.4, 34.82], [-0.63, 12.97, 32.58], [-0.21, 14.58, 30.39], [0.51, 6.16, 41.53], [-1.07, 5.73, 39.25], [2.12, 6.62, 37.02], [0.57, 6.19, 34.8], [-1.02, 5.77, 32.61], [-0.62, 7.31, 30.27], [-1.47, 4.19, 41.53], [2.11, 12.3, 39.25], [0.13, 4.65, 37.02], [-1.44, 4.21, 34.81], [2.15, 12.35, 32.58], [-2.64, 5.4, 30.35], [1.7, 10.75, 41.53], [0.12, 10.33, 39.25], [3.31, 11.22, 37.02], [1.74, 10.78, 34.78], [0.16, 10.33, 32.58], [0.57, 11.89, 30.34], [1.3, 3.53, 41.53], [-0.27, 3.1, 39.25], [-2.25, 12.53, 37.02], [1.35, 3.56, 34.8], [-0.22, 3.13, 32.59], [0.23, 4.71, 30.44], [-0.68, 1.56, 41.53], [2.9, 9.67, 39.25], [0.93, 2.02, 37.02], [-0.66, 1.59, 34.79], [2.95, 9.76, 32.46], [3.32, 11.25, 30.22], [2.49, 8.13, 41.53], [0.92, 7.7, 39.25], [4.1, 8.59, 37.02], [2.54, 8.19, 34.79], [0.97, 7.73, 32.57], [1.33, 9.25, 30.26], [-3.06, 9.44, 41.53], [-4.64, 9.01, 39.25], [-1.45, 9.9, 37.02], [-3.03, 9.48, 34.81], [-4.6, 9.04, 32.56], [0.93, 2.02, 30.29], [0.11, 16.0, 41.53], [3.69, 7.04, 39.25], [-3.44, 7.93, 37.02], [0.16, 16.05, 34.8], [3.73, 7.12, 32.58], [4.14, 8.61, 30.23], [-1.87, 14.04, 41.53], [1.71, 5.07, 39.25], [-0.26, 14.5, 37.02], [-1.82, 14.08, 34.8], [1.83, 5.12, 32.57], [2.18, 6.68, 30.25], [-1.08, 11.41, 41.53], [-2.65, 10.98, 39.25], [0.53, 11.87, 37.02], [-1.05, 11.43, 34.79], [-2.62, 11.01, 32.54], [-2.22, 12.51, 30.24]], "largest_force_eV_per_A": 0.117}, "run_times": ["structure search with the learned potential PET-MAD and D3 (208 atoms): 539 s on 16 vCPUs (AMD EPYC).", "r²SCAN+rVV10 potentials and edges of a bulk crystal in our DFT code (26 atoms): 10 s on 16 vCPUs (AMD EPYC).", "HSE06 band edges of a bulk crystal in our DFT code (26 atoms): 10 s on 60 vCPUs (AMD EPYC).", "r²SCAN+rVV10 relaxation of a slab in our DFT code, 3 runs (78 to 208 atoms): 108 to 2,116 s each on 16 vCPUs (AMD EPYC, Intel Xeon).", "r²SCAN+rVV10 single point of a slab in our DFT code (208 atoms): 1,035 s on 60 vCPUs (AMD EPYC).", "r²SCAN+rVV10 single point of a slab in our DFT code, 2 runs (78 to 130 atoms): 130 to 152 s each on 16 vCPUs (AMD EPYC, Intel Xeon)."]}